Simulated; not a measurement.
{"formula": "Fr3TeSe", "space_group": "P-6", "property": "electric field gradients and quadrupole couplings", "method": {"name": "r²SCAN+rVV10", "program": "dft", "known_error": "In our tests on 74 crystals, 83 quadrupole couplings of various elements lay typically 10% from the measured ones, and within 25% four times in five, though small ones can be far off."}, "notes": ["The gradients are for atoms at rest. Vzz is the tensor's principal value of largest size. A site's number counts its element's sites in the structure's order.", "Spin–orbit coupling is left out, which can move the gradients at and beside Te. In our tests it moved some heavy elements' by next to nothing, and Bi's in Bi₂Se₃ by over half.", "We haven't compared a gradient at Fr1 and Fr2 with measurement, so the known error doesn't cover it.", "The remaining notes are on the crystal's structure and ground state.", "Nearly all the compounds of Fr from which the hull is built are copies of like elements' compounds, so a missing competing phase is likelier than usual.", "The gap in r²SCAN+rVV10 is typically 20 to 30% too narrow, by our tests."], "structure": {"cell": {"a": 9.736, "c": 5.993}, "sites": [["Fr", "3j", 0.038, 0.4216, 0], ["Fr", "3k", 0.2793, 0.2458, 0.5], ["Te", "1a", 0, 0, 0], ["Te", "1d", "1/3", "2/3", 0.5], ["Se", "2i", "2/3", "1/3", 0.299]], "relaxed_in": "r²SCAN+rVV10", "starting_structure": "a guess, made by putting other elements into another crystal's structure, with its cell estimated from like compounds, by learned potentials and a fit to DFT's volumes"}, "values": {"sites": {"Fr1": {"Vzz_1e21_V_per_m2": 11.3, "asymmetry": 0.6, "Vzz_axis": "at right angles to c (towards a neighbouring Te)"}, "Fr2": {"Vzz_1e21_V_per_m2": 9.78, "asymmetry": 0.75, "Vzz_axis": "at right angles to c (towards a neighbouring Te)"}, "Te1": {"Vzz_1e21_V_per_m2": -3.5, "asymmetry": 0.0}, "Te2": {"Vzz_1e21_V_per_m2": -0.56, "asymmetry": 0.0}, "Se": {"Vzz_1e21_V_per_m2": 60.8, "asymmetry": 0.0}}}, "ground_state": {"method": "r²SCAN+rVV10", "program": "dft", "energy_above_hull_meV_per_atom": 0, "magnetic_order": "none"}, "run_times": {"this_property": ["r²SCAN+rVV10 single point with electric field gradients (10 atoms, 112 k-points): 88 s on 4 vCPUs (Intel Xeon)."]}}